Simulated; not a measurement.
{"material": "P2₁/m HfTe₃(001) on C2/m Lu₂Si₂O₇(010)", "family": "metals on semiconductors and insulators", "design": {"substrate": "Lu2Si2O7", "film": "HfTe3", "fit": 1}, "method": "One abrupt interface between two stoichiometric slabs in vacuum, at 0 K, with the film strained to the substrate. Indices are on the axes of each space group's standard setting. Each crystal was relaxed beforehand in r²SCAN+rVV10 in VASP. The learned potential PET-MAD ranked its faces and endings, and with D3 chose the arrangement, and but for magnetic metals and some other magnets set the film's thinning and inner displacements and each slab's far face, which DFT holds as they are. r²SCAN+rVV10 in our DFT code (PAW, 480 eV, dipole correction) relaxed up to 6 Å on each side of the interface, and the same atoms of each slab alone, for up to three pairs of endings. The values are those of the pair with the highest work of separation less the cost of its two cuts, which is the potential's less what the bare slabs gain in DFT. Band edges are those of the unstrained bulk crystals in HSE06, plus any spin–orbit shift from r²SCAN in VASP, lined up by the atoms' potentials in each slab's middle, and followed to the interface along any field there.", "check_against_measurements": {"summary": "The barriers were compared with published measurements on 249 pairs, whatever face was measured and with a pair's two barriers related by its measured gap, and were 0.45 eV off for electrons and 0.53 for holes (root mean square), with the largest misses on wide gaps. Their differences between two substrates under one metal beat predicting none, though for electrons only narrowly without the gaps of over 5 eV, but those between two metals on one substrate didn't: they were 0.44 eV off against 0.38, though 70% of those measured at 0.2 eV or more had the right sign. The works were compared with those of 62 pairs, mostly from liquid drops on ceramics or glass and then raised by 28% (the median by which the solid metals' calculated surface energies exceed their liquids' measured surface tensions), and were 0.76 J/m² too high on average, most of all on nitrides, SiC and diamond, and their differences were worse than predicting none (1.04 against 0.54 J/m²). The dipole is unchecked. Where two metals' barriers were calculated to differ by 0.65 eV or more, the measured difference was typically a third of that, so a ranking of metals is the calculation's, and may not hold in real contacts. The 25 electron barriers that were calculated at 0.6 eV or less, with 1.5 eV or more for holes, were 0.5 eV too low on average. About a fifth of the library was added after this comparison: most of its magnets, ordered alloys and semimetals, every crystal of over 24 atoms, and those with Pr, Nd or a noble gas. Eleven electron barriers with those metals, seven of them Cr's, were then 0.77 eV off, or 0.43 without Cr on BN, which was 2.2 eV too low. Three more were stopped unfinished.", "properties": {"electron barrier": {"bar": "missed, with an error in a change of substrate of 0.63 eV, against a bar of 0.40 and 1.31 for predicting no change", "least_change_taken_as_resolved": "0.65 eV"}, "hole barrier": {"bar": "missed, with an error in a change of substrate of 0.80 eV, against a bar of 0.40 and 1.71 for predicting no change", "least_change_taken_as_resolved": "0.8 eV"}}, "failed": {"a barrier's change between two metals on one substrate": "an error of 0.44 eV, against a bar of 0.40 and 0.38 for predicting no change", "work of separation": "an error in a change of 1.04 J/m², against a bar of 0.45 and 0.54 for predicting no change"}}, "known_limit": "Against measurements of liquid metals on crystals with a gap, this method's works of separation did worse than predicting no change. They are those of ideal, clean faces, and can be many times the measured ones, above all on diamond, SiC and nitrides. Where our DFT code holds a lanthanide's 4f shell in the core, it uses pslibrary's PAW files with an added f projector. That projector was set by agreement with VASP, so a repeat in VASP isn't wholly independent.", "warnings": ["The 4f electrons of Lu are held in the core, as for a trivalent atom, by pslibrary's PAW files with an added f projector that was set by agreement with VASP.", "Nothing tests how far the two crystals would react in time, or whether this interface could be grown. Other faces, endings or oxygen contents can give very different values."], "substrate": {"formula": "Lu2Si2O7", "space_group": "C2/m", "lattice_lengths_A": [6.701, 8.735, 4.699], "face": "(010)", "cells_in_the_ending": 1, "outer_planes_before_relaxing": "Lu, O₂ at 0.3 Å, Si₂O₃ at 1.7 Å", "on_the_relaxed_bare_face": "each element's outermost atom lies at a depth of 0.0 Å for Lu, 0.0 Å for O and 1.4 Å for Si", "hse06_gap_eV": 6.72, "r2scan_rvv10_gap_without_spin_orbit_coupling_eV": 5.47, "spin_orbit_coupling_included": true, "bare_ionisation_energy_eV": 6.61, "bare_electron_affinity_eV": -0.11}, "film": {"formula": "HfTe3", "space_group": "P2_1/m", "lattice_lengths_A": [5.902, 3.93, 10.174], "face": "(001)", "cells_in_the_ending": 1, "outer_planes_before_relaxing": "Te₂, Hf at 1.7 Å, Te at 2.8 Å", "on_the_relaxed_bare_face": "each element's outermost atom lies at a depth of 0.0 Å for Te and 1.7 Å for Hf", "note": "The lattice lengths are the unstrained crystal's, and the bare levels the strained film's.", "bare_work_function_eV": 4.98}, "fit": "4 cells of HfTe₃(001) on 3 of Lu₂Si₂O₇(010), with [1-10] along [101], in 92.4 Å² and 229 atoms; the film is strained by +4.3% and −4.5% in the plane and +0.8% along its normal", "values": {"electron_barrier_eV": 5.06, "hole_barrier_eV": 1.66, "work_of_separation_J_per_m2": 0.44, "shortest_distance_across_A": 3.2, "interface_dipole_eV": 0.03}, "standard_errors": {}, "definitions": {"electron_barrier_eV": "The substrate's conduction edge less the Fermi level.", "hole_barrier_eV": "The Fermi level less the substrate's valence edge.", "work_of_separation_J_per_m2": "The energy to part the interface into two relaxed slabs, with the film still strained.", "shortest_distance_across_A": "The shortest distance between an atom of the substrate and one of the film.", "interface_dipole_eV": "How far joining raises the film's levels against the substrate's, from where a common vacuum level puts them."}, "search": ["the learned potential PET-MAD, with D3's dispersion, relaxed 32 placings, and has a work of separation of 0.57 J/m² for this one", "Lu₂Si₂O₇ ends, before relaxing and in one cell of its face, in Lu, O₂ at 0.3 Å, Si₂O₃ at 1.7 Å", "HfTe₃ ends, before relaxing and in one cell of its face, in Te₂, Hf at 1.7 Å, Te at 2.8 Å"], "other_endings": [], "bonding": "shortest distance across 3.20 Å (Te–O, the film's atom first); contacts within 1.17 times their covalent radii and 0.7 Å of both atoms' shortest: Te–Lu 4.3 per nm² at 3.27–3.30 Å", "structure": {"cell_A": [[3.291, 6.552, 0.0], [-10.807, 6.552, 0.0], [0.0, 0.0, 53.76]], "symbols": "Lu O O Si Si O O O O O Lu Lu O O Si Si O O O O O Lu Lu O O Si Si O O O O O Lu Lu O O Si Si O O O O O Lu Lu O O Si Si O O O O O Lu Lu O O Si Si O O O O O Lu Lu O O Si Si O O O O O Lu Lu O O Si Si O O O O O Lu Lu O O Si Si O O O O O Lu Lu O O Si Si O O O O O Lu Lu O O Si Si O O O O O Lu Lu O O Si Si O O O O O Lu Lu O O Si Si O O O O O Lu Lu O O Si Si O O O O O Lu Lu O O Si Si O O O O O Lu Te Te Hf Te Te Hf Te Te Te Te Hf Te Te Hf Te Te Te Te Hf Te Te Hf Te Te Te Te Hf Te Te Hf Te Te Te Te Hf Te Te Hf Te Te Te Te Hf Te Te Hf Te Te Te Te Hf Te Te Hf Te Te Te Te Hf Te Te Hf Te Te", "substrate_atoms": 165, "positions_from_the_learned_potential_A": [[-2.12, 9.82, 6.73], [-5.29, 8.32, 6.74], [-6.92, 4.79, 6.74], [-7.71, 5.12, 8.1], [-4.5, 7.98, 8.1], [-3.76, 6.55, 8.12], [-5.69, 10.63, 8.26], [-3.23, 9.02, 8.27], [-6.79, 5.02, 9.47], [-5.42, 8.08, 9.47], [-5.4, 3.28, 9.95], [-6.11, 6.55, 10.85], [-6.11, 11.39, 11.27], [-2.82, 8.26, 11.27], [-3.73, 8.38, 12.61], [-5.19, 11.28, 12.61], [-4.46, 9.83, 12.61], [-4.94, 7.29, 12.61], [-7.27, 5.81, 12.61], [-2.81, 8.27, 13.95], [-6.12, 11.38, 13.95], [-6.11, 6.55, 14.29], [-6.81, 9.83, 15.29], [-5.41, 8.11, 15.64], [-6.8, 5.0, 15.64], [-7.73, 5.1, 16.97], [-4.49, 8.0, 16.97], [-3.76, 6.55, 16.97], [-5.65, 10.57, 16.97], [-3.28, 9.09, 16.97], [-6.8, 5.0, 18.31], [-5.41, 8.11, 18.31], [-6.81, 9.83, 18.66], [-6.11, 6.55, 19.66], [-6.12, 11.38, 20.0], [-2.81, 8.27, 20.0], [-3.73, 8.38, 21.34], [-5.19, 11.28, 21.34], [-4.46, 9.83, 21.34], [-4.94, 7.29, 21.34], [-7.27, 5.81, 21.34], [-2.81, 8.27, 22.67], [-6.12, 11.38, 22.67], [-6.11, 6.55, 23.1], [-6.82, 9.83, 24.04], [-5.39, 8.11, 24.42], [-6.83, 4.99, 24.42], [-7.73, 5.12, 25.8], [-4.49, 7.98, 25.8], [-3.71, 6.57, 25.71], [-5.69, 10.61, 25.72], [-3.24, 9.05, 25.72], [-6.88, 4.88, 27.14], [-5.33, 8.22, 27.13], [-6.81, 9.79, 27.28], [-6.82, 9.82, 6.73], [0.82, 1.76, 6.74], [-8.33, 11.34, 6.74], [1.69, 5.12, 8.1], [-9.2, 7.98, 8.1], [-8.46, 6.55, 8.12], [0.42, 4.08, 8.26], [-7.93, 9.02, 8.27], [-8.2, 11.57, 9.47], [0.69, 1.53, 9.47], [-6.81, 9.83, 9.95], [3.29, 6.55, 10.85], [-0.0, 4.84, 11.27], [-7.52, 8.26, 11.27], [-8.43, 8.38, 12.61], [0.92, 4.73, 12.61], [1.65, 3.28, 12.61], [-9.64, 7.29, 12.61], [2.13, 5.81, 12.61], [-7.51, 8.27, 13.95], [-0.01, 4.83, 13.95], [-0.0, 0.0, 14.29], [-0.7, 3.28, 15.29], [0.69, 1.55, 15.64], [-8.21, 11.55, 15.64], [1.67, 5.1, 16.97], [-9.19, 8.0, 16.97], [-8.46, 6.55, 16.97], [0.46, 4.02, 16.97], [-7.98, 9.09, 16.97], [-8.21, 11.55, 18.31], [0.69, 1.55, 18.31], [-0.7, 3.28, 18.66], [-0.0, 0.0, 19.66], [-0.01, 4.83, 20.0], [-7.51, 8.27, 20.0], [-8.43, 8.38, 21.34], [0.92, 4.73, 21.34], [-9.16, 9.83, 21.34], [-9.64, 7.29, 21.34], [2.13, 5.81, 21.34], [-7.51, 8.27, 22.67], [-0.01, 4.84, 22.67], [-0.0, 0.0, 23.1], [-0.71, 3.27, 24.04], [0.7, 1.56, 24.43], [-8.22, 11.56, 24.45], [1.68, 5.11, 25.83], [-9.22, 7.98, 25.81], [-8.5, 6.53, 25.71], [0.42, 4.07, 25.7], [-7.93, 8.99, 25.7], [-8.29, 11.34, 27.16], [0.77, 1.7, 27.16], [-0.71, 3.27, 27.31], [-0.71, 3.27, 6.73], [-0.59, 8.32, 6.74], [-2.22, 4.79, 6.74], [-3.01, 5.12, 8.1], [0.2, 7.98, 8.1], [0.94, 6.55, 8.12], [-4.28, 4.08, 8.26], [-1.82, 2.46, 8.27], [-2.09, 5.02, 9.47], [-0.72, 8.08, 9.47], [-0.7, 3.28, 9.95], [-1.41, 6.55, 10.85], [-4.7, 4.84, 11.27], [-1.41, 1.71, 11.27], [-2.33, 1.82, 12.61], [-3.78, 4.73, 12.61], [-3.05, 3.28, 12.61], [-0.24, 7.29, 12.61], [-2.57, 5.81, 12.61], [-1.4, 1.72, 13.95], [-4.71, 4.83, 13.95], [-1.41, 6.55, 14.29], [-5.4, 3.28, 15.29], [-0.71, 8.11, 15.64], [-2.1, 5.0, 15.64], [-3.03, 5.1, 16.97], [0.21, 8.0, 16.97], [0.94, 6.55, 16.97], [-4.24, 4.02, 16.97], [-1.87, 2.53, 16.97], [-2.1, 5.0, 18.31], [-0.71, 8.11, 18.31], [-5.4, 3.28, 18.66], [-1.41, 6.55, 19.66], [-4.71, 4.83, 20.0], [-1.4, 1.72, 20.0], [-2.33, 1.82, 21.34], [-3.78, 4.73, 21.34], [-3.05, 3.28, 21.34], [-0.24, 7.29, 21.34], [-2.57, 5.81, 21.34], [-1.4, 1.71, 22.67], [-4.71, 4.83, 22.67], [-1.41, 6.55, 23.1], [-5.39, 3.28, 24.04], [-0.71, 8.09, 24.45], [-2.11, 4.99, 24.43], [-3.0, 5.12, 25.82], [0.2, 7.99, 25.83], [0.94, 6.55, 25.8], [-4.29, 4.11, 25.71], [-1.83, 2.47, 25.7], [-2.17, 4.85, 27.16], [-0.64, 8.31, 27.16], [-5.42, 3.31, 27.29], [0.35, 1.76, 47.03], [-7.99, 9.76, 47.0], [0.63, 4.11, 45.31], [-7.57, 12.32, 44.19], [-9.23, 9.04, 43.1], [-6.63, 10.68, 41.98], [1.99, 5.04, 40.31], [-0.73, 3.2, 40.24], [-9.22, 9.11, 36.89], [-6.74, 10.54, 36.83], [1.87, 4.9, 35.17], [-0.71, 3.26, 34.01], [-8.02, 9.81, 32.97], [0.24, 1.61, 31.79], [-7.58, 12.35, 30.11], [0.57, 4.06, 30.18], [-1.53, 5.03, 47.03], [0.93, 6.49, 47.0], [-1.25, 7.39, 45.31], [-1.93, 2.49, 44.19], [-0.3, 5.76, 43.1], [-0.99, 0.85, 41.98], [0.11, 8.32, 40.31], [-2.61, 6.48, 40.24], [-0.29, 5.83, 36.89], [-1.11, 0.71, 36.83], [-0.01, 8.17, 35.17], [-2.59, 6.52, 34.05], [0.93, 6.54, 32.96], [-1.69, 4.89, 31.79], [-2.01, 2.45, 30.17], [-1.38, 7.26, 30.12], [-3.41, 8.31, 47.03], [-4.24, 3.21, 47.0], [-6.42, 4.11, 45.31], [-3.81, 5.77, 44.19], [-2.18, 9.04, 43.1], [-2.87, 4.13, 41.98], [-5.06, 5.04, 40.31], [-4.48, 9.75, 40.24], [-2.17, 9.11, 36.89], [-2.98, 3.99, 36.83], [-5.18, 4.9, 35.17], [-4.47, 9.81, 34.03], [-4.22, 3.27, 32.97], [-3.56, 8.09, 31.83], [-3.86, 5.78, 30.08], [-6.48, 3.97, 30.26], [-5.29, 11.58, 47.03], [-6.12, 6.49, 47.0], [-8.3, 7.39, 45.31], [-5.69, 9.04, 44.19], [-7.35, 5.76, 43.1], [-4.75, 7.4, 41.98], [-6.94, 8.32, 40.31], [-9.65, 6.48, 40.24], [-7.34, 5.83, 36.89], [-4.86, 7.26, 36.83], [-7.06, 8.17, 35.17], [-9.65, 6.56, 34.05], [-6.12, 6.54, 32.96], [-5.41, 11.52, 31.84], [-5.77, 9.09, 30.26], [-8.39, 7.28, 30.09]], "relaxed_positions_A": [[-2.12, 9.82, 6.73], [-5.29, 8.32, 6.74], [-6.92, 4.79, 6.74], [-7.71, 5.12, 8.1], [-4.5, 7.98, 8.1], [-3.76, 6.55, 8.12], [-5.69, 10.63, 8.26], [-3.23, 9.02, 8.27], [-6.79, 5.02, 9.47], [-5.42, 8.08, 9.47], [-5.4, 3.28, 9.95], [-6.11, 6.55, 10.85], [-6.11, 11.39, 11.27], [-2.82, 8.26, 11.27], [-3.73, 8.38, 12.61], [-5.19, 11.28, 12.61], [-4.46, 9.83, 12.61], [-4.94, 7.29, 12.61], [-7.27, 5.81, 12.61], [-2.81, 8.27, 13.95], [-6.12, 11.38, 13.95], [-6.11, 6.55, 14.29], [-6.81, 9.83, 15.29], [-5.41, 8.11, 15.64], [-6.8, 5.0, 15.64], [-7.73, 5.1, 16.97], [-4.49, 8.0, 16.97], [-3.76, 6.55, 16.97], [-5.65, 10.57, 16.97], [-3.28, 9.09, 16.97], [-6.8, 5.0, 18.31], [-5.41, 8.11, 18.31], [-6.81, 9.83, 18.66], [-6.11, 6.55, 19.66], [-6.12, 11.38, 20.0], [-2.81, 8.27, 20.0], [-3.73, 8.38, 21.34], [-5.19, 11.28, 21.34], [-4.46, 9.83, 21.34], [-4.94, 7.29, 21.34], [-7.27, 5.81, 21.34], [-2.8, 8.26, 22.67], [-6.13, 11.39, 22.67], [-6.11, 6.55, 23.05], [-6.82, 9.83, 23.98], [-5.42, 8.1, 24.41], [-6.8, 5.01, 24.41], [-7.72, 5.12, 25.76], [-4.49, 7.99, 25.76], [-3.73, 6.56, 25.76], [-5.69, 10.61, 25.65], [-3.23, 9.04, 25.65], [-6.91, 4.83, 27.12], [-5.31, 8.27, 27.12], [-6.8, 9.8, 27.18], [-6.82, 9.82, 6.73], [0.82, 1.76, 6.74], [-8.33, 11.34, 6.74], [1.69, 5.12, 8.1], [-9.2, 7.98, 8.1], [-8.46, 6.55, 8.12], [0.42, 4.08, 8.26], [-7.93, 9.02, 8.27], [-8.2, 11.57, 9.47], [0.69, 1.53, 9.47], [-6.81, 9.83, 9.95], [3.29, 6.55, 10.85], [-0.0, 4.84, 11.27], [-7.52, 8.26, 11.27], [-8.43, 8.38, 12.61], [0.92, 4.73, 12.61], [1.65, 3.28, 12.61], [-9.64, 7.29, 12.61], [2.13, 5.81, 12.61], [-7.51, 8.27, 13.95], [-0.01, 4.83, 13.95], [0.0, 0.0, 14.29], [-0.7, 3.28, 15.29], [0.69, 1.55, 15.64], [-8.21, 11.55, 15.64], [1.67, 5.1, 16.97], [-9.19, 8.0, 16.97], [-8.46, 6.55, 16.97], [0.46, 4.02, 16.97], [-7.98, 9.09, 16.97], [-8.21, 11.55, 18.31], [0.69, 1.55, 18.31], [-0.7, 3.28, 18.66], [0.0, 0.0, 19.66], [-0.01, 4.83, 20.0], [-7.51, 8.27, 20.0], [-8.43, 8.38, 21.34], [0.92, 4.73, 21.34], [-9.16, 9.83, 21.34], [-9.64, 7.29, 21.34], [2.13, 5.81, 21.34], [-7.5, 8.26, 22.67], [-0.01, 4.84, 22.67], [0.0, 0.0, 23.05], [-0.7, 3.28, 23.98], [0.68, 1.55, 24.42], [-8.2, 11.58, 24.44], [1.69, 5.11, 25.8], [-9.21, 7.99, 25.78], [-8.49, 6.54, 25.76], [0.42, 4.08, 25.66], [-7.93, 9.01, 25.66], [-8.29, 11.33, 27.15], [0.78, 1.74, 27.14], [-0.71, 3.27, 27.19], [-0.71, 3.27, 6.73], [-0.59, 8.32, 6.74], [-2.22, 4.79, 6.74], [-3.01, 5.12, 8.1], [0.2, 7.98, 8.1], [0.94, 6.55, 8.12], [-4.28, 4.08, 8.26], [-1.82, 2.46, 8.27], [-2.09, 5.02, 9.47], [-0.72, 8.08, 9.47], [-0.7, 3.28, 9.95], [-1.41, 6.55, 10.85], [-4.7, 4.84, 11.27], [-1.41, 1.71, 11.27], [-2.33, 1.82, 12.61], [-3.78, 4.73, 12.61], [-3.05, 3.28, 12.61], [-0.24, 7.29, 12.61], [-2.57, 5.81, 12.61], [-1.4, 1.72, 13.95], [-4.71, 4.83, 13.95], [-1.41, 6.55, 14.29], [-5.4, 3.28, 15.29], [-0.71, 8.11, 15.64], [-2.1, 5.0, 15.64], [-3.03, 5.1, 16.97], [0.21, 8.0, 16.97], [0.94, 6.55, 16.97], [-4.24, 4.02, 16.97], [-1.87, 2.53, 16.97], [-2.1, 5.0, 18.31], [-0.71, 8.11, 18.31], [-5.4, 3.28, 18.66], [-1.41, 6.55, 19.66], [-4.71, 4.83, 20.0], [-1.4, 1.72, 20.0], [-2.33, 1.82, 21.34], [-3.78, 4.73, 21.34], [-3.05, 3.28, 21.34], [-0.24, 7.29, 21.34], [-2.57, 5.81, 21.34], [-1.4, 1.71, 22.67], [-4.71, 4.84, 22.67], [-1.41, 6.55, 23.05], [-5.39, 3.27, 23.98], [-0.73, 8.07, 24.44], [-2.08, 5.0, 24.42], [-3.0, 5.11, 25.78], [0.19, 7.99, 25.8], [0.94, 6.55, 25.87], [-4.29, 4.09, 25.65], [-1.83, 2.47, 25.65], [-2.19, 4.81, 27.14], [-0.63, 8.33, 27.15], [-5.42, 3.3, 27.18], [0.34, 1.74, 47.03], [-8.01, 9.75, 47.0], [0.62, 4.1, 45.31], [-7.59, 12.3, 44.19], [-9.24, 9.02, 43.1], [-6.64, 10.67, 41.99], [1.97, 5.03, 40.32], [-0.74, 3.19, 40.25], [-9.24, 9.1, 36.9], [-6.76, 10.52, 36.84], [1.85, 4.88, 35.17], [-0.71, 3.26, 34.01], [-8.02, 9.8, 32.95], [0.25, 1.61, 31.78], [-7.59, 12.36, 30.1], [0.55, 4.03, 30.13], [-1.54, 5.02, 47.03], [0.92, 6.47, 47.0], [-1.26, 7.38, 45.31], [-1.95, 2.48, 44.19], [-0.31, 5.75, 43.1], [-1.0, 0.84, 41.99], [0.09, 8.3, 40.32], [-2.62, 6.46, 40.25], [-0.31, 5.82, 36.9], [-1.12, 0.7, 36.84], [-0.02, 8.16, 35.17], [-2.59, 6.52, 34.04], [0.92, 6.53, 32.95], [-1.68, 4.91, 31.78], [-1.97, 2.49, 30.14], [-1.36, 7.26, 30.09], [-3.42, 8.3, 47.03], [-4.25, 3.2, 47.0], [-6.43, 4.1, 45.31], [-3.83, 5.75, 44.19], [-2.19, 9.02, 43.1], [-2.88, 4.12, 41.99], [-5.08, 5.03, 40.32], [-4.5, 9.74, 40.25], [-2.19, 9.1, 36.9], [-3.0, 3.97, 36.84], [-5.19, 4.88, 35.17], [-4.47, 9.81, 34.03], [-4.24, 3.25, 32.95], [-3.54, 8.13, 31.81], [-3.82, 5.8, 30.04], [-6.5, 3.99, 30.19], [-5.3, 11.57, 47.03], [-6.13, 6.47, 47.0], [-8.31, 7.38, 45.31], [-5.71, 9.03, 44.19], [-7.36, 5.75, 43.1], [-4.76, 7.39, 41.99], [-6.95, 8.3, 40.32], [-9.67, 6.46, 40.25], [-7.36, 5.82, 36.9], [-4.88, 7.25, 36.84], [-7.07, 8.16, 35.17], [-9.64, 6.55, 34.04], [-6.13, 6.53, 32.94], [-5.41, 11.5, 31.8], [-5.74, 9.08, 30.2], [-8.42, 7.27, 30.03]], "largest_force_eV_per_A": 0.026}, "run_times": ["structure search with the learned potential PET-MAD and D3 (229 atoms): 816 s on 16 vCPUs (Intel Xeon).", "r²SCAN+rVV10 potentials and edges of a bulk crystal in our DFT code (11 atoms): 4 s on 16 vCPUs (AMD EPYC).", "HSE06 band edges of a bulk crystal in our DFT code (11 atoms): 17 s on 16 vCPUs (AMD EPYC).", "r²SCAN+rVV10 relaxation of a slab in our DFT code, 3 runs (165 to 229 atoms): 608 to 6,849 s each on 16 vCPUs (Intel Xeon).", "r²SCAN+rVV10 single point of a slab in our DFT code (229 atoms): 3,887 s on 60 vCPUs (Intel Xeon).", "r²SCAN+rVV10 single point of a slab in our DFT code (165 atoms): 892 s on 16 vCPUs (Intel Xeon).", "r²SCAN+rVV10 relaxation of a slab in our DFT code (64 atoms): 191 s on 16 vCPUs (Intel Xeon).", "r²SCAN+rVV10 single point of a slab in our DFT code (64 atoms): 282 s on 16 vCPUs (Intel Xeon)."]}